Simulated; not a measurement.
{"title": "Diffusion of Li through hexagonal NbN, as an interstitial", "series": ["Guests in hexagonal NbN, between the sites", "Li in conducting nitrides, between the sites"], "method": "Plane-wave PAW DFT in our DFT code, in a neutral periodic cell of the ideal crystal, of fixed size, at 0 K, with no zero-point energy or spin–orbit coupling. The learned potentials PET-MAD-S 1.6 and PET-OMat-S 1.0 proposed starting structures, and give none of the values. r²SCAN relaxed them with quicker settings: a 2×2×2 k-mesh, a smearing of 0.2 eV, coarser grids, larger cores for a host's late metals, and plane waves that fade out around 390 eV. r²SCAN's energies are single points at those structures, on a 6×6×6 mesh (interpolated from a coarser one) with that cutoff at 510 eV and a search for lower electronic and magnetic states, and are extrapolated from a smearing of 0.1 eV to none. PBEsol, RPBE and optB86b-vdW gave single points on the coarse mesh, with spin only where r²SCAN has moments and with those structures stretched to each one's own lattice, and take r²SCAN's correction for the mesh.", "search": "As the barrier was high, each potential led a search of its own. In the one that is kept, the potential found 3 forms and tried 17 paths between them. Over both, r²SCAN made 17 relaxations, screened the saddles that could matter by single points, and made 5 climbing-image elastic bands, from bent starts. No saddle's vibrations were calculated. The search lets the guest push out a host atom that stays near, but adds no other defect to the ideal crystal. This is diffusion through the perfect lattice, while in a real film grain boundaries are often much faster.", "definitions": "The migration barrier is the highest saddle of the lowest path found on which the guest can travel without end, over the defect's lowest form. The highest saddle over the guest's own element is the solution energy plus the barrier. The guest comes from body-centred cubic Li. A relaxation volume is by how much the defect would swell the crystal at a fixed shape (which the bulk modulus also assumes), and directions are on the conventional cell's three axes.", "known_errors": "Interstitials' barriers in compounds haven't been checked against measurements. In tests, a final mesh 1.6 times as dense moved 9 barriers by 0.01 eV on average (0.4% of their size, and 0.03 eV at most), and 21 vacancies' formation energies by 0.03 eV on average (1.4% of their size, and 0.13 eV at most). Cells of twice the size moved 14 barriers by 0.09 eV on average (3.0% of their size, and 0.39 eV at most), and 12 vacancies' formation energies by 0.07 eV on average (2.3% of their size, and 0.29 eV at most). VASP in our DFT code's place moved 7 barriers by 0.01 eV on average (0.3% of their size, and 0.02 eV at most), and 4 vacancies' formation energies by 0.01 eV on average (0.3% of their size, and 0.02 eV at most). The search can miss a lower path or form. Of 53 routes that a test searched again, twice as hard and with other potentials, 4 ended with a saddle or a resting form over 0.1 eV lower, and 2 with one that much higher, by up to 23% of the barrier. ", "host": {"name": "hexagonal NbN", "structure": "WC type", "space_group": "P-6m2 (187)", "r²SCAN lattice constants, Å": [2.953, 2.953, 2.876], "r²SCAN bulk modulus, GPa": 332, "supercell": "128 sites, at least 11.5 Å from their images", "formation energy, eV per atom": {"r²SCAN": -1.33, "PBEsol": -1.33, "RPBE": -0.95, "optB86b-vdW": -1.34}, "r²SCAN mean Bader charges, e": {"Nb": 1.59, "N": -1.59}, "r²SCAN chemical potentials, in eV from the pure elements'": {"Nb-rich": {"Nb": 0.0, "N": -2.66}, "N-rich": {"Nb": -2.66, "N": 0.0}}}, "values": {"migration barrier, eV": {"r²SCAN": 5.01, "PBEsol": 4.96, "RPBE": 4.72, "optB86b-vdW": 4.89}, "solution energy, eV": {"r²SCAN": 2.58, "PBEsol": 2.66, "RPBE": 2.71, "optB86b-vdW": 2.61}, "highest saddle over the guest's own element, eV": {"r²SCAN": 7.59, "PBEsol": 7.62, "RPBE": 7.42, "optB86b-vdW": 7.51}, "directions": "That barrier is for travel in all three dimensions.", "agreement": "r²SCAN, PBEsol, RPBE and optB86b-vdW put the migration barrier from 4.72 to 5.01 eV, a spread of 6% of r²SCAN's value."}, "rates": {"about": "Each is log₁₀ of a rate in s⁻¹, as ν exp(−E/kT) with that functional's energy. ν is 27 THz, the frequency in a sine-shaped well of the limiting hop's r²SCAN height, length and mass. That leaves out the entropy and the number of equivalent hops, which can add two or more decades, and an error of 0.1 eV is 0.75 decades at 400 °C.", "one interstitial's passages over the highest saddle": {"100 °C": {"r²SCAN": -54.2, "PBEsol": -53.6, "RPBE": -50.3, "optB86b-vdW": -52.6}, "400 °C": {"r²SCAN": -24.1, "PBEsol": -23.7, "RPBE": -21.9, "optB86b-vdW": -23.2}, "800 °C": {"r²SCAN": -10.1, "PBEsol": -9.9, "RPBE": -8.7, "optB86b-vdW": -9.5}}}, "the lowest form, in r²SCAN": {"form": "The guest lies off the sites, 1.7 Å from the nearest.", "guest's nearest atoms' distances, Å": {"N": [1.75, 1.75, 1.75]}, "guest's Bader charge, e": 0.76, "guest's Bader volume, Å³": 1.9, "guest's moment, μB": 0.0, "relaxation volume, Å³": 6.3, "atoms around the guest (x y z from it, Å)": "N 1.52 0.88 0.00; N 0.00 -1.75 0.00; N -1.52 0.88 0.00; Nb 0.00 1.76 1.48; Nb -1.52 -0.88 1.48; Nb 1.52 -0.88 1.48; Nb 0.00 1.76 -1.48; Nb -1.52 -0.88 -1.48; Nb 1.53 -0.88 -1.48; N 1.48 0.86 2.88; N -1.48 0.86 2.88; N 0.00 -1.71 2.88; N 1.48 0.86 -2.89; N -1.48 0.86 -2.89; N 0.00 -1.71 -2.89; N 2.96 -1.71 0.00; N 0.00 3.42 0.00; N -2.96 -1.71 0.00"}, "the highest saddle, in r²SCAN": {"on a hop in which": "the guest moves 2.22 Å", "guest's nearest atoms' distances, Å": {"N": [1.63, 1.85], "Nb": [1.89, 1.89]}, "guest's Bader charge, e": 0.75, "guest's Bader volume, Å³": 2.0, "guest's moment, μB": 0.0, "relaxation volume, Å³": 10.6, "atoms around the guest (x y z from it, Å)": "N -0.75 0.44 1.38; N -0.60 0.35 -1.72; Nb -0.72 -1.72 -0.32; Nb 1.13 1.48 -0.32; Nb -2.08 1.20 -0.25; N 0.83 -2.22 1.16; N 2.34 0.39 1.16; Nb 2.32 -1.34 -0.29; N 0.86 -2.25 -1.74; N 2.38 0.38 -1.74; Nb -0.64 -1.35 2.60; Nb 0.85 1.23 2.60; N -2.14 -2.25 1.19; N 0.88 2.97 1.19; Nb -0.62 -1.36 -3.16; Nb 0.87 1.22 -3.16"}, "path": {"about": "Energies here are r²SCAN's with the quicker settings, over form A, which is the lowest with the final ones. These hops can be repeated without end, and each round advances the guest by 2.95 Å along [1 0 0] on average.", "forms": {"A": {"energy, eV": 0.0, "form": "The guest lies off the sites, 1.7 Å from the nearest."}, "B": {"energy, eV": 4.78, "form": "The guest lies off the sites, 1.44 Å from the nearest."}}, "hops": [{"from": "A", "to": "B", "in which": "the guest moves 2.22 Å", "top, eV": 4.98}, {"from": "B", "to": "A", "in which": "the guest moves 2.22 Å", "top, eV": 4.98}]}, "run_times": ["r²SCAN relaxation of the perfect supercell, in our DFT code (128 atoms): 78 s on 16 vCPUs (AMD EPYC).", "r²SCAN single points at the full cutoff, on the fine mesh with a search for lower electronic states, and on the coarse mesh, in our DFT code, 3 runs (128 to 129 atoms): 542 to 1,962 s each on 16 vCPUs (AMD EPYC, Intel Xeon).", "single points in PBEsol, RPBE, optB86b-vdW, in our DFT code, 2 runs (128 to 129 atoms): 111 to 465 s each on 8 vCPUs (AMD EPYC).", "relaxations of a reference crystal or molecule in each functional, in our DFT code, 8 runs (1 to 2 atoms): 4 to 19 s each on 8 vCPUs (AMD EPYC).", "a search for forms and paths with the learned potential PET-OMat-S 1.0, which only proposes structures (129 atoms): 536 s on 8 vCPUs (Intel Xeon).", "a stretch of the search for the lowest path, which is many r²SCAN relaxations and elastic bands, in our DFT code, 2 runs (129 atoms): 1,492 to 1,603 s each on 16 vCPUs (AMD EPYC).", "a search for forms and paths with the learned potential PET-MAD-S 1.6, which only proposes structures (129 atoms): 1,194 s on 8 vCPUs (AMD EPYC)."]}